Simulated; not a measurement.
{"series": "Ordered monolayers: R–PO(OH)₂ → RPO₃H* + ½ H₂; bare Ru(10-10); 4.36 molecules per nm²", "what_changes": "the tail", "about": "These values are gathered from the members' own records, and the series may have further members that aren't given here. A pair of members is compared in the methods that have both. The methods disagree on it if two put it in opposite orders, each by more than any stated margin, and it's otherwise too close to tell if one is within that margin. Signs are counted likewise. A percentage is null where the mean size is within the margin. Agreement between methods doesn't show that they're right.", "quantities": [{"quantity": "the energy of the equation, per molecule, in eV", "methods_and_checks": ["Plane-wave PAW DFT in VASP 6.6.1, at 0 K with no vibrations. rev-vdW-DF2 relaxed the structures, and r²SCAN+rVV10, optB88-vdW and BEEF-vdW are single points on those. These calculations missed our marks against measured monolayers, as their changes of work function are off by 69 to 87%, mostly too negative, and their energies are unchecked. A second, harder search of 55 random layers found a packing over 0.1 eV lower for 3 of them, by up to 0.3 eV (16%). It moved their changes of work function, which depend strongly on the packing, by about 0.14 eV (12%) on average, and by up to 1.6 eV."], "members": [{"member": "R = butyl", "rev-vdW-DF2": -2.67, "r²SCAN+rVV10": -2.88, "optB88-vdW": -2.93, "BEEF-vdW": -2.24}, {"member": "R = phenyl", "rev-vdW-DF2": -2.69, "r²SCAN+rVV10": -2.9, "optB88-vdW": -2.93, "BEEF-vdW": -2.11}, {"member": "R = octyl", "rev-vdW-DF2": -2.97, "r²SCAN+rVV10": -3.18, "optB88-vdW": -3.36, "BEEF-vdW": -2.49}, {"member": "R = dodecyl", "rev-vdW-DF2": -3.33, "r²SCAN+rVV10": -3.53, "optB88-vdW": -3.86, "BEEF-vdW": -2.78}, {"member": "R = octadecyl", "rev-vdW-DF2": -3.87, "r²SCAN+rVV10": -4.08, "optB88-vdW": -4.62, "BEEF-vdW": -3.17}], "agreement": {"margin": 0.1, "all methods": {"on_each_member's_sign": {"agree": 5, "disagree": 0}, "on_each_pair's_order": {"agree": 9, "disagree": 0, "too_close_to_tell": 1}}, "r²SCAN+rVV10 against rev-vdW-DF2": {"on_each_member's_sign": {"agree": 5, "disagree": 0}, "on_each_pair's_order": {"agree": 9, "disagree": 0, "too_close_to_tell": 1}, "mean_difference": -0.208, "mean_absolute_difference_as_percent_of_the_mean_size": 6.7, "mean_absolute_difference_in_changes_between_members_as_percent_of_their_mean_size": 0.7}, "optB88-vdW against rev-vdW-DF2": {"on_each_member's_sign": {"agree": 5, "disagree": 0}, "on_each_pair's_order": {"agree": 9, "disagree": 0, "too_close_to_tell": 1}, "mean_difference": -0.434, "mean_absolute_difference_as_percent_of_the_mean_size": 14.0, "mean_absolute_difference_in_changes_between_members_as_percent_of_their_mean_size": 42.4}, "BEEF-vdW against rev-vdW-DF2": {"on_each_member's_sign": {"agree": 5, "disagree": 0}, "on_each_pair's_order": {"agree": 9, "disagree": 0, "too_close_to_tell": 1}, "mean_difference": 0.548, "mean_absolute_difference_as_percent_of_the_mean_size": 17.6, "mean_absolute_difference_in_changes_between_members_as_percent_of_their_mean_size": 21.1}}}, {"quantity": "the change of work function, in eV", "methods_and_checks": ["Plane-wave PAW DFT in VASP 6.6.1, at 0 K with no vibrations. rev-vdW-DF2 relaxed the structures, and r²SCAN+rVV10, optB88-vdW and BEEF-vdW are single points on those. These calculations missed our marks against measured monolayers, as their changes of work function are off by 69 to 87%, mostly too negative, and their energies are unchecked. A second, harder search of 55 random layers found a packing over 0.1 eV lower for 3 of them, by up to 0.3 eV (16%). It moved their changes of work function, which depend strongly on the packing, by about 0.14 eV (12%) on average, and by up to 1.6 eV."], "members": [{"member": "R = butyl", "rev-vdW-DF2": -1.55, "r²SCAN+rVV10": -1.46, "optB88-vdW": -1.5, "BEEF-vdW": -1.34}, {"member": "R = phenyl", "rev-vdW-DF2": -1.53, "r²SCAN+rVV10": -1.45, "optB88-vdW": -1.49, "BEEF-vdW": -1.34}, {"member": "R = octyl", "rev-vdW-DF2": -1.57, "r²SCAN+rVV10": -1.49, "optB88-vdW": -1.53, "BEEF-vdW": -1.36}, {"member": "R = dodecyl", "rev-vdW-DF2": -1.55, "r²SCAN+rVV10": -1.47, "optB88-vdW": -1.51, "BEEF-vdW": -1.34}, {"member": "R = octadecyl", "rev-vdW-DF2": -1.55, "r²SCAN+rVV10": -1.48, "optB88-vdW": -1.51, "BEEF-vdW": -1.35}], "agreement": {"margin": 0.3, "all methods": {"on_each_member's_sign": {"agree": 5, "disagree": 0}, "on_each_pair's_order": {"agree": 0, "disagree": 0, "too_close_to_tell": 10}}, "r²SCAN+rVV10 against rev-vdW-DF2": {"on_each_member's_sign": {"agree": 5, "disagree": 0}, "on_each_pair's_order": {"agree": 0, "disagree": 0, "too_close_to_tell": 10}, "mean_difference": 0.08, "mean_absolute_difference_as_percent_of_the_mean_size": 5.2, "mean_absolute_difference_in_changes_between_members_as_percent_of_their_mean_size": null}, "optB88-vdW against rev-vdW-DF2": {"on_each_member's_sign": {"agree": 5, "disagree": 0}, "on_each_pair's_order": {"agree": 0, "disagree": 0, "too_close_to_tell": 10}, "mean_difference": 0.042, "mean_absolute_difference_as_percent_of_the_mean_size": 2.7, "mean_absolute_difference_in_changes_between_members_as_percent_of_their_mean_size": null}, "BEEF-vdW against rev-vdW-DF2": {"on_each_member's_sign": {"agree": 5, "disagree": 0}, "on_each_pair's_order": {"agree": 0, "disagree": 0, "too_close_to_tell": 10}, "mean_difference": 0.204, "mean_absolute_difference_as_percent_of_the_mean_size": 13.2, "mean_absolute_difference_in_changes_between_members_as_percent_of_their_mean_size": null}}}]}